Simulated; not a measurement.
{"property": "migration barrier of a dopant or an impurity", "host": "SrTiO3", "host_structure": "tetragonal", "guest": "Cr", "defect": "interstitial Cr", "charge": 3, "method": "r²SCAN, with plane waves and PAW, in a periodic supercell.", "migration_barrier_eV": null, "no_result": "The larger supercell's search ended before it had calculated the path's highest hop.", "warnings_in_any_run_including_those_set_aside": {"cutoff_below_recommended": "The cutoff of 420 eV is below the recommended 500 eV.", "changed_orbitals": "An atom's p, d or f electrons moved to other orbitals or atoms between two SCF runs.", "changed_spin": "The magnetic moment of an atom or the cell changed by 0.4 Bohr magnetons between two SCF runs.", "barrier_in_doubt": "The path is highest at an end point, so it has no barrier, to the accuracy of force_tolerance.", "neb_end_point": "The last end point is at least 0.088 eV higher than another geometry on the same side of the energy maximum, so the barrier from this end point is underestimated.", "neb_electronic_states": "The barrier may be based on energies from two different electronic states."}, "run_times": ["a first look at one charge, with several r²SCAN relaxations side by side, in the DFT code (81 atoms): 547 s on 16 vCPUs (AMD EPYC).", "a stretch of the search, which is many r²SCAN relaxations and elastic bands, in the DFT code, 7 runs (81 atoms): 1,166 to 8,371 s each on 16 vCPUs (AMD EPYC, Intel Xeon).", "r²SCAN single point, in the DFT code, 4 runs (81 atoms): 18 to 77 s each on 16 vCPUs (AMD EPYC).", "a stretch of the search, which is many r²SCAN relaxations and elastic bands, in the DFT code, 5 runs (271 atoms): 6,811 to 19,138 s each on 32 vCPUs (AMD EPYC).", "r²SCAN single point, at the higher cutoff and on the finer mesh, in the DFT code, 4 runs (271 atoms): 826 to 882 s each on 16 vCPUs (AMD EPYC).", "relaxations in r²SCAN and then in HSE06, in the DFT code, 3 runs (81 atoms): 202 to 217 s each on 16 vCPUs (AMD EPYC).", "elastic bands in r²SCAN and then in HSE06, with their ends' relaxations, in the DFT code (81 atoms): 1,280 s on 16 vCPUs (AMD EPYC)."]}